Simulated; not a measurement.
{"property": "nucleation of a metal on a surface: a small cluster, flat against heaped", "metal": "Sb", "atoms": 4, "substrate": "Si(100)-(2×1), with one H on each dimer atom", "series": ["Sb clusters on Si(100)-(2×1), with one H on each dimer atom, by the number of atoms", "Clusters of 4 atoms on Si(100)-(2×1), with one H on each dimer atom, by the metal", "Clusters of 4 Sb atoms, by the substrate"], "slab": "The slab was cut from the bulk crystal, with 7 atomic layers and an H-capped back. The lowest 2 layers and their H are held. Its cell has 80 atoms. This is the flat monohydride, whereas a wafer that was last cleaned in HF is rougher and richer in H.", "method": "Plane-wave PAW DFT, with a dipole correction, a 2×2 k-mesh shifted off Γ and 0.03 eV of Gaussian smearing, from which the energies are extrapolated to none. r²SCAN+rVV10 (cutoff 510 eV) chose the structures. PBEsol (510 eV) and rev-vdW-DF2 (510 eV) relaxed those again wherever they give a value, with no wider search. All are on r²SCAN+rVV10's lattice. HSE06+D3(BJ) (510 eV) gives single points on r²SCAN+rVV10's structures. In the DFT code each final energy had a search for lower electronic states with collinear spins, which doesn't try every magnetic order. There is no spin–orbit, zero-point or thermal term, and no vibrations were calculated. The free atom is in each method's lowest state, which needn't be the real atom's.", "search": "The learned potentials PET-MAD-S v1.6.0 and PET-OMat-S v1.0.0 (with D3) and a third one relaxed 450 random, grown and altered starts, and any that split or came within 4.3 Å of its periodic image was dropped. r²SCAN+rVV10 at 450 eV on a 1×1 k-mesh shifted off Γ began to relax 14 of their low structures, and went on with 9, of which 6 had the full settings. A potential also chose some of the relaxations' steps, but every structure here ends on DFT's own forces (at most 0.06 eV/Å, or 0.08 in the other relaxed methods).", "definitions": "A cluster is heaped if an atom sits on top of others, or stands over 1.2 Å above one and clearly further from the slab, so an upright one counts. Any other is called flat, and can be tilted, puckered or even three-dimensional. Either may be a saddle. One under which a bond of the slab has parted counts apart, as reacted. Reactions, alloying and defects weren't searched for. But for their difference, the energies are of the lower of flat and heaped, and a positive binding is a gain.", "known_errors": "This method missed our own marks against measurements. In r²SCAN+rVV10, dimers' binding on metals had a median error of 47% (0.09 eV; always guessing the measured median gives 34%), too strong in 6 of 14, with the right sign in 10 of 11 changes over 0.1 eV. Lone atoms' binding, nearly all on metals, had a median error of 26% (0.53 eV; always guessing the measured median gives 15%), too strong in 21 of 26, with the right sign in 48 of 62 changes over 0.1 eV. Whether the flat cluster of six is the lower gave the observed wetting in 50 of 59 pairs, and wrongly said 'wets' in 9 and 'does not wet' in 0, while guessing that metals alone are wetted gets 50. No nitride, silica or passivated face was among these. A search of twice the effort from another seed, on 25 random pairs of this sort, ended over 0.1 eV lower for 8 of 129 structures and as much higher for 1 (by at most 1.2 eV, or 11% of that one's binding against free atoms). It found 6 forms that the first hadn't, and missed 3. With a denser mesh (and a metal one layer thicker) or a wider sheet, the binding per atom of 12 clusters of four against free atoms moved by at most 0.09 eV (2%). Heaped less flat moved by at most 0.11 eV (10% of its mean size), but for one case whose new search missed the lowest heap, by 2.0 eV.", "doubts": ["Some of these results are doubtful; see the notes after them."], "note": "Its flat form's atoms differ in height by 1.8 Å, so that form isn't a level layer.", "energies_eV": {"binding per atom, against lone adatoms": {"r²SCAN+rVV10": 2.14, "PBEsol": 1.8, "rev-vdW-DF2": 2.04, "HSE06+D3(BJ)": 2.03}, "binding of the last atom, against a lone adatom": {"r²SCAN+rVV10": 3.62, "PBEsol": 3.3, "rev-vdW-DF2": 3.49}, "binding per atom, against free atoms": {"r²SCAN+rVV10": 2.37, "PBEsol": 2.66, "rev-vdW-DF2": 2.53, "HSE06+D3(BJ)": 2.48}, "binding against two clusters, of 2 and 2 atoms": {"r²SCAN+rVV10": 3.27, "PBEsol": 3.2, "rev-vdW-DF2": 2.91, "HSE06+D3(BJ)": 3.31}}, "agreement_on_the_sign": {"binding per atom, against lone adatoms": "all 4 methods agree"}, "structures_in_r²SCAN+rVV10": {"surface_cell_ang": [[10.87, 0.0], [0.0, 10.87]], "flat": {"shape": "planar", "raised_atoms": 0, "distances_between_neighbours_ang": [2.77, 2.77, 2.77, 2.77], "each_atom's_nearest_in_the_slab_ang": ["H 3.42", "H 3.01", "H 3.08", "H 2.96, H 3.08, H 3.20, H 3.32"], "heights_over_the_clean_slab's_highest_atom_but_H_ang": [4.24, 4.31, 3.81, 2.52], "largest_move_of_a_slab_atom_but_H_ang": 0.04, "bader_charge_e": 0.08, "atoms'_Hirshfeld_moments_muB": [-0.6, 0.6, -0.6, 0.6], "moment_of_the_cell_muB": 0.0, "highest_filled_and_lowest_empty_level_on_the_mesh_from_the_vacuum_eV": [-5.14, -3.86], "binding_within_the_cluster_lifted_off_and_frozen_eV": 7.31, "binding_of_that_frozen_cluster_to_the_slab_eV": 0.5, "distance_to_its_periodic_image_ang": 7.1, "atoms_from_its_middle_ang": ["Sb -0.19 -1.86 0.52", "Sb 1.82 0.04 0.59", "Sb -0.14 1.93 0.09", "Sb -1.49 -0.11 -1.20"], "nearest_slab_atoms_ang": ["H 1.23 -0.31 -2.34", "H -1.90 2.73 -2.31", "H -1.64 -3.11 -2.31", "H -4.62 -0.07 -2.32"]}, "heaped": {"shape": "three-dimensional", "raised_atoms": 2, "distances_between_neighbours_ang": [2.82, 2.82, 2.82, 2.82, 2.82, 2.84], "each_atom's_nearest_in_the_slab_ang": ["H 3.05, H 3.05", "H 3.05, H 3.05", "H 3.57", "H 3.57"], "heights_over_the_clean_slab's_highest_atom_but_H_ang": [2.92, 2.86, 4.88, 4.88], "largest_move_of_a_slab_atom_but_H_ang": 0.06, "bader_charge_e": 0.07, "atoms'_Hirshfeld_moments_muB": [0.0, 0.0, 0.0, 0.0], "moment_of_the_cell_muB": 0.0, "highest_filled_and_lowest_empty_level_on_the_mesh_from_the_vacuum_eV": [-5.21, -3.53], "binding_within_the_cluster_lifted_off_and_frozen_eV": 9.06, "binding_of_that_frozen_cluster_to_the_slab_eV": 0.41, "distance_to_its_periodic_image_ang": 9.1, "atoms_from_its_middle_ang": ["Sb 1.01 1.01 -0.96", "Sb -0.98 -0.98 -1.03", "Sb 0.99 -1.02 1.00", "Sb -1.02 0.99 0.99"], "nearest_slab_atoms_ang": ["H -1.56 1.64 -2.47", "H 1.64 -1.56 -2.47", "H -1.20 -4.19 -2.48", "H -4.19 -1.20 -2.48"]}}, "states_in_HSE06+D3(BJ)": {"flat": {"moment_of_the_cell_muB": 0.0, "highest_filled_and_lowest_empty_level_on_the_mesh_from_the_vacuum_eV": [-5.32, -3.69]}, "heaped": {"moment_of_the_cell_muB": 0.0, "highest_filled_and_lowest_empty_level_on_the_mesh_from_the_vacuum_eV": [-5.47, -3.36]}, "clean slab": {"band_edges_from_the_vacuum_on_a_2x2_mesh_through_Gamma_eV": [-5.43, -3.59]}}, "lone_adatom": {"binding_against_the_free_atom_eV": {"r²SCAN+rVV10": 0.22, "PBEsol": 0.86, "rev-vdW-DF2": 0.49, "HSE06+D3(BJ)": 0.45}, "in_r²SCAN+rVV10": {"each_atom's_nearest_in_the_slab_ang": ["H 2.71, H 2.71, Si 2.81, Si 2.81, Si 2.95, Si 2.96"], "heights_over_the_clean_slab's_highest_atom_but_H_ang": [0.56], "largest_move_of_a_slab_atom_but_H_ang": 0.13, "bader_charge_e": 0.01, "atoms'_Hirshfeld_moments_muB": [0.5], "moment_of_the_cell_muB": 1.0, "highest_filled_and_lowest_empty_level_on_the_mesh_from_the_vacuum_eV": [-4.53, -3.92]}}, "free_atom's_unpaired_electrons": {"r²SCAN+rVV10": 3.0, "PBEsol": 3.0, "rev-vdW-DF2": 3.0, "HSE06+D3(BJ)": 3.0}, "clean_slab_in_r²SCAN+rVV10": {"band_edges_from_the_vacuum_on_a_2x2_mesh_through_Gamma_eV": [-5.19, -3.77]}, "other_runs": "Those of the lone adatom, the clean slab and the other references are in this pair's record of two atoms, and each smaller cluster's in its own.", "notes_on_the_results": {"doubts": ["With 4 Sb, a flat structure that was about 1.6 eV lower on the rough settings didn't keep that form as it was relaxed further. So the flat one that is left lies high, and the energies that would rest on it are left out.", "With 1, 2 and 3 Sb a reacted structure lies lower in r²SCAN+rVV10, so the intact ones that the energies use are only metastable."]}, "run_times": ["relaxations with a learned potential, and not DFT, 5 runs (84 atoms): 1 to 23 s each on one shared H100.", "search for a cluster's structures on the learned potential PET-MAD-S v1.6.0 (84 atoms): 458 s on 8 vCPUs (AMD EPYC).", "search for a cluster's structures on the learned potential PET-OMat-S v1.0.0 (84 atoms): 378 s on 8 vCPUs (AMD EPYC).", "r²SCAN+rVV10 points of a first look at a cluster, in the DFT code, 3 runs (84 atoms): 71 to 190 s each on 8 vCPUs (AMD EPYC 9755, Intel Xeon).", "r²SCAN+rVV10 points of a first look at a cluster (first steps chosen on PET-MAD-S v1.6.0, corrected to them), in the DFT code, 5 runs (84 atoms): 52 to 115 s each on 8 vCPUs (AMD EPYC 9755, Intel Xeon).", "r²SCAN+rVV10 points of a first look at a cluster (first steps chosen on PET-OMat-S v1.0.0, corrected to them), in the DFT code, 6 runs (84 atoms): 58 to 120 s each on 8 vCPUs (AMD EPYC, AMD EPYC 9755, Intel Xeon).", "r²SCAN+rVV10 points that relax a cluster, with the search for lower states, in the DFT code, 2 runs (84 atoms): 80 to 118 s each on 16 vCPUs (AMD EPYC, Intel Xeon).", "r²SCAN+rVV10 points that relax a cluster, with the search for lower states (first steps chosen on PET-OMat-S v1.0.0, corrected to them), in the DFT code, 3 runs (84 atoms): 302 to 1,046 s each on 16 vCPUs (Intel Xeon).", "r²SCAN+rVV10 points that relax a cluster (first steps chosen on PET-OMat-S v1.0.0, corrected to them), in the DFT code, 2 runs (84 atoms): 154 to 224 s each on 8 vCPUs (Intel Xeon).", "r²SCAN+rVV10 points that relax a cluster (first steps chosen on PET-MAD-S v1.6.0, corrected to them), in the DFT code (84 atoms): 483 s on 8 vCPUs (Intel Xeon).", "r²SCAN+rVV10 points that relax a cluster, with the search for lower states (first steps chosen on PET-MAD-S v1.6.0, corrected to them), in the DFT code (84 atoms): 1,415 s on 16 vCPUs (AMD EPYC).", "PBEsol points that relax a cluster, with the search for lower states (first steps chosen on PET-OMat-S v1.0.0, corrected to them), in the DFT code (84 atoms): 1,330 s on 16 vCPUs (Intel Xeon).", "rev-vdW-DF2 points that relax a cluster, with the search for lower states (first steps chosen on PET-OMat-S v1.0.0, corrected to them), in the DFT code (84 atoms): 624 s on 16 vCPUs (Intel Xeon).", "HSE06+D3(BJ) single point of a cluster on its slab, with the search for lower states, in the DFT code, 2 runs (84 atoms): 28 to 48 s each on one H100.", "r²SCAN+rVV10 single points of a cluster lifted off its slab, with the search for lower states, in the DFT code, 2 runs (4 atoms): 76 to 252 s each on 8 vCPUs (Intel Xeon).", "PBEsol points that relax a cluster, with the search for lower states, in the DFT code (84 atoms): 154 s on 16 vCPUs (Intel Xeon).", "rev-vdW-DF2 points that relax a cluster, with the search for lower states, in the DFT code (84 atoms): 72 s on 16 vCPUs (AMD EPYC)."]}